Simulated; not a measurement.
{"material": "Fm-3m PtIn₂(111) on Pnma Sb₂Se₃(100)", "family": "metals on semiconductors and insulators", "design": {"substrate": "Sb2Se3", "film": "PtIn2", "fit": 1}, "method": "One abrupt interface between two stoichiometric slabs in vacuum, at 0 K, with the film strained to the substrate. Indices are on the axes of each space group's standard setting. Each crystal was relaxed beforehand in r²SCAN+rVV10 in VASP. The learned potential PET-MAD ranked its faces and endings, and with D3 chose the arrangement, and but for magnetic metals and some other magnets set the film's thinning and inner displacements and each slab's far face, which DFT holds as they are. r²SCAN+rVV10 in our DFT code (PAW, 480 eV, dipole correction) relaxed up to 6 Å on each side of the interface, and the same atoms of each slab alone, for up to three pairs of endings. The values are those of the pair with the highest work of separation less the cost of its two cuts, which is the potential's less what the bare slabs gain in DFT. Band edges are those of the unstrained bulk crystals in HSE06, plus any spin–orbit shift from r²SCAN in VASP, lined up by the atoms' potentials in each slab's middle, and followed to the interface along any field there.", "check_against_measurements": {"summary": "The barriers were compared with published measurements on 249 pairs, whatever face was measured and with a pair's two barriers related by its measured gap, and were 0.45 eV off for electrons and 0.53 for holes (root mean square), with the largest misses on wide gaps. Their differences between two substrates under one metal beat predicting none, though for electrons only narrowly without the gaps of over 5 eV, but those between two metals on one substrate didn't: they were 0.44 eV off against 0.38, though 70% of those measured at 0.2 eV or more had the right sign. The works were compared with those of 62 pairs, mostly from liquid drops on ceramics or glass and then raised by 28% (the median by which the solid metals' calculated surface energies exceed their liquids' measured surface tensions), and were 0.76 J/m² too high on average, most of all on nitrides, SiC and diamond, and their differences were worse than predicting none (1.04 against 0.54 J/m²). The dipole is unchecked. Where two metals' barriers were calculated to differ by 0.65 eV or more, the measured difference was typically a third of that, so a ranking of metals is the calculation's, and may not hold in real contacts. The 25 electron barriers that were calculated at 0.6 eV or less, with 1.5 eV or more for holes, were 0.5 eV too low on average. About a fifth of the library was added after this comparison: most of its magnets, ordered alloys and semimetals, every crystal of over 24 atoms, and those with Pr, Nd or a noble gas. Eleven electron barriers with those metals, seven of them Cr's, were then 0.77 eV off, or 0.43 without Cr on BN, which was 2.2 eV too low. Three more were stopped unfinished.", "properties": {"electron barrier": {"bar": "missed, with an error in a change of substrate of 0.63 eV, against a bar of 0.40 and 1.31 for predicting no change", "least_change_taken_as_resolved": "0.65 eV"}, "hole barrier": {"bar": "missed, with an error in a change of substrate of 0.80 eV, against a bar of 0.40 and 1.71 for predicting no change", "least_change_taken_as_resolved": "0.8 eV"}}, "failed": {"a barrier's change between two metals on one substrate": "an error of 0.44 eV, against a bar of 0.40 and 0.38 for predicting no change", "work of separation": "an error in a change of 1.04 J/m², against a bar of 0.45 and 0.54 for predicting no change"}}, "known_limit": "Against measurements of liquid metals on crystals with a gap, this method's works of separation did worse than predicting no change. They are those of ideal, clean faces, and can be many times the measured ones, above all on diamond, SiC and nitrides.", "warnings": ["Nothing tests how far the two crystals would react in time, or whether this interface could be grown. Other faces, endings or oxygen contents can give very different values."], "substrate": {"formula": "Sb2Se3", "space_group": "Pnma", "lattice_lengths_A": [11.993, 3.991, 11.636], "face": "(100)", "cells_in_the_ending": 1, "outer_planes_before_relaxing": "Se, SbSe at 0.9 Å, SbSe at 2.0 Å, SbSe at 3.0 Å", "on_the_relaxed_bare_face": "each element's outermost atom lies at a depth of 0.0 Å for Se and 0.9 Å for Sb", "hse06_gap_eV": 1.34, "r2scan_rvv10_gap_without_spin_orbit_coupling_eV": 1.12, "spin_orbit_coupling_included": true, "bare_ionisation_energy_eV": 5.47, "bare_electron_affinity_eV": 4.13}, "film": {"formula": "PtIn2", "space_group": "Fm-3m", "lattice_lengths_A": [6.387, 6.387, 6.387], "face": "(111)", "cells_in_the_ending": 1, "outer_planes_before_relaxing": "In, Pt at 0.9 Å, In at 1.8 Å", "on_the_relaxed_bare_face": "each element's outermost atom lies at a depth of 0.0 Å for In and 0.7 Å for Pt", "note": "The lattice lengths are the unstrained crystal's, and the bare levels the strained film's.", "bare_work_function_eV": 4.15}, "fit": "5 cells of PtIn₂(111) on 2 of Sb₂Se₃(100), with [1-21] along [010], in 92.9 Å² and 140 atoms; the film is strained by +3.1% and +2.1% in the plane and −2.7% along its normal", "values": {"electron_barrier_eV": 0.3, "hole_barrier_eV": 1.04, "work_of_separation_J_per_m2": 0.57, "shortest_distance_across_A": 2.64, "interface_dipole_eV": -0.28}, "standard_errors": {}, "definitions": {"electron_barrier_eV": "The substrate's conduction edge less the Fermi level.", "hole_barrier_eV": "The Fermi level less the substrate's valence edge.", "work_of_separation_J_per_m2": "The energy to part the interface into two relaxed slabs, with the film still strained.", "shortest_distance_across_A": "The shortest distance between an atom of the substrate and one of the film.", "interface_dipole_eV": "How far joining raises the film's levels against the substrate's, from where a common vacuum level puts them."}, "search": ["the learned potential PET-MAD, with D3's dispersion, relaxed 32 placings, and has a work of separation of 0.58 J/m² for this one", "Sb₂Se₃ ends, before relaxing and in one cell of its face, in Se, SbSe at 0.9 Å, SbSe at 2.0 Å, SbSe at 3.0 Å", "PtIn₂ ends, before relaxing and in one cell of its face, in In, Pt at 0.9 Å, In at 1.8 Å"], "other_endings": [], "bonding": "shortest distance across 2.64 Å (Pt–Se, the film's atom first); contacts within 1.17 times their covalent radii and 0.7 Å of both atoms' shortest: Pt–Se 1.1 per nm² at 2.64 Å, Pt–Sb 1.1 per nm² at 2.72 Å, In–Se 3.2 per nm² at 2.74–2.80 Å, In–Sb 1.1 per nm² at 2.97 Å", "structure": {"cell_A": [[-7.983, 0.0, 0.0], [-3.991, -11.636, 0.0], [0.0, 0.0, 50.4]], "symbols": "Se Sb Se Se Sb Sb Se Se Sb Se Se Sb Se Se Sb Sb Se Se Sb Se Se Sb Se Se Sb Sb Se Se Sb Se Se Sb Se Se Sb Sb Se Se Sb Se Se Sb Se Se Sb Sb Se Se Sb Se Se Sb Se Se Sb Sb Se Se Sb Se Se Sb Se Se Sb Sb Se Se Sb Se Se Sb Se Se Sb Sb Se Se Sb Se In Pt In In Pt In In Pt In In Pt In In Pt In In Pt In In Pt In In Pt In In Pt In In Pt In In Pt In In Pt In In Pt In In Pt In In Pt In In Pt In In Pt In In Pt In In Pt In In Pt In", "substrate_atoms": 80, "positions_from_the_learned_potential_A": [[-6.99, -9.42, 6.61], [-5.0, -11.11, 7.48], [-5.0, -6.36, 7.42], [-6.99, -1.55, 8.6], [-6.99, -7.59, 8.67], [-4.99, -3.76, 9.59], [-4.99, -10.14, 9.86], [-6.99, -5.22, 10.69], [-6.99, -0.42, 10.93], [-4.99, -2.25, 11.76], [-6.99, -8.07, 12.71], [-4.99, -6.26, 13.49], [-4.99, -11.0, 13.7], [-6.99, -4.33, 14.59], [-6.99, -9.64, 14.87], [-4.99, -2.0, 15.59], [-4.99, -7.3, 15.87], [-6.99, -0.63, 16.76], [-6.99, -5.38, 16.97], [-4.99, -3.57, 17.75], [-6.99, -9.39, 18.71], [-4.99, -11.2, 19.49], [-4.99, -6.45, 19.7], [-6.99, -1.49, 20.59], [-6.99, -7.81, 20.87], [-4.99, -3.82, 21.59], [-4.99, -10.15, 21.87], [-6.99, -5.18, 22.76], [-6.99, -0.44, 22.97], [-4.99, -2.25, 23.75], [-7.08, -8.05, 24.8], [-5.33, -5.95, 25.51], [-5.13, -11.05, 25.85], [-7.11, -4.26, 26.52], [-7.12, -9.7, 26.98], [-5.19, -2.53, 27.26], [-5.03, -7.25, 27.9], [-7.01, -0.32, 29.13], [-6.8, -5.74, 29.49], [-5.08, -3.66, 29.62], [-10.98, -9.42, 6.61], [-8.99, -11.11, 7.48], [-8.99, -6.36, 7.42], [-2.99, -1.55, 8.6], [-3.0, -7.59, 8.67], [-8.99, -3.76, 9.59], [-8.98, -10.14, 9.86], [-3.0, -5.22, 10.69], [-3.0, -0.42, 10.93], [-1.0, -2.25, 11.76], [-2.99, -8.07, 12.71], [-8.98, -6.26, 13.49], [-8.98, -11.0, 13.7], [-2.99, -4.33, 14.59], [-10.98, -9.64, 14.87], [-1.0, -2.0, 15.59], [-8.98, -7.3, 15.87], [-2.99, -0.63, 16.76], [-2.99, -5.38, 16.97], [-8.98, -3.57, 17.75], [-10.98, -9.39, 18.71], [-8.98, -11.2, 19.49], [-8.98, -6.45, 19.7], [-2.99, -1.49, 20.59], [-2.99, -7.81, 20.87], [-8.98, -3.82, 21.59], [-8.98, -10.15, 21.87], [-2.99, -5.18, 22.76], [-2.99, -0.44, 22.97], [-1.0, -2.25, 23.75], [-3.16, -8.14, 24.7], [-9.2, -6.5, 25.36], [-9.05, -10.99, 25.8], [-3.13, -4.11, 26.49], [-11.02, -9.61, 26.93], [-1.01, -1.59, 28.0], [-9.12, -7.36, 27.89], [-3.18, -0.57, 28.96], [-3.01, -5.52, 28.82], [-9.12, -3.69, 29.88], [-8.73, -10.74, 43.79], [-6.07, -10.75, 43.05], [-3.4, -1.43, 42.24], [-6.08, -10.74, 40.32], [-3.42, -1.43, 39.49], [-8.73, -10.74, 38.65], [-3.42, -1.43, 36.75], [-8.74, -10.73, 35.93], [-6.08, -10.73, 35.11], [-8.77, -10.72, 33.2], [-6.09, -10.69, 32.38], [-3.43, -1.36, 31.56], [-0.75, -1.43, 43.79], [-6.07, -1.44, 43.05], [-7.4, -3.76, 42.24], [-6.08, -1.43, 40.32], [-7.41, -3.76, 39.49], [-0.75, -1.43, 38.65], [-7.41, -3.76, 36.75], [-0.77, -1.43, 35.94], [-6.07, -1.44, 35.18], [-0.79, -1.32, 33.22], [-6.05, -1.39, 32.51], [-7.34, -3.7, 32.05], [-8.73, -6.09, 43.79], [-6.07, -6.09, 43.05], [-7.4, -8.42, 42.24], [-6.08, -6.09, 40.32], [-7.41, -8.41, 39.49], [-8.73, -6.09, 38.65], [-7.41, -8.41, 36.75], [-8.73, -6.09, 35.93], [-6.08, -6.09, 34.96], [-8.77, -6.16, 33.19], [-6.16, -6.15, 32.09], [-7.49, -8.51, 31.48], [-4.74, -3.76, 43.79], [-2.08, -3.76, 43.05], [-3.4, -6.09, 42.24], [-2.09, -3.76, 40.32], [-3.42, -6.09, 39.49], [-4.74, -3.76, 38.65], [-3.42, -6.09, 36.75], [-4.75, -3.78, 35.94], [-2.06, -3.76, 35.03], [-4.64, -3.77, 33.23], [-2.09, -3.71, 32.3], [-3.43, -6.17, 31.66], [-4.74, -8.42, 43.79], [-10.06, -8.42, 43.05], [-11.39, -10.74, 42.24], [-10.07, -8.41, 40.32], [-11.4, -10.74, 39.49], [-4.74, -8.41, 38.65], [-11.41, -10.74, 36.75], [-4.75, -8.42, 35.91], [-10.08, -8.41, 35.09], [-4.79, -8.4, 33.16], [-10.09, -8.46, 32.36], [-11.43, -10.74, 31.52]], "relaxed_positions_A": [[-6.99, -9.42, 6.61], [-5.0, -11.11, 7.48], [-5.0, -6.36, 7.42], [-6.99, -1.55, 8.6], [-6.99, -7.59, 8.67], [-4.99, -3.76, 9.59], [-4.99, -10.14, 9.86], [-6.99, -5.22, 10.69], [-6.99, -0.42, 10.93], [-4.99, -2.25, 11.76], [-6.99, -8.07, 12.71], [-4.99, -6.26, 13.49], [-4.99, -11.0, 13.7], [-6.99, -4.33, 14.59], [-6.99, -9.64, 14.87], [-4.99, -2.0, 15.59], [-4.99, -7.3, 15.87], [-6.99, -0.63, 16.76], [-6.99, -5.38, 16.97], [-4.99, -3.57, 17.75], [-6.99, -9.39, 18.71], [-4.99, -11.2, 19.49], [-4.99, -6.45, 19.7], [-6.99, -1.49, 20.59], [-6.99, -7.81, 20.87], [-4.99, -3.82, 21.59], [-4.99, -10.15, 21.87], [-6.99, -5.18, 22.76], [-6.99, -0.44, 22.97], [-4.99, -2.25, 23.75], [-7.06, -8.09, 24.8], [-5.32, -5.99, 25.57], [-5.14, -11.08, 25.82], [-7.1, -4.3, 26.53], [-7.1, -9.7, 26.96], [-5.18, -2.57, 27.27], [-5.01, -7.26, 27.93], [-7.06, -0.3, 29.12], [-6.78, -5.75, 29.55], [-5.05, -3.7, 29.64], [-10.98, -9.42, 6.61], [-8.99, -11.11, 7.48], [-8.99, -6.36, 7.42], [-2.99, -1.55, 8.6], [-3.0, -7.59, 8.67], [-8.99, -3.76, 9.59], [-8.98, -10.14, 9.86], [-3.0, -5.22, 10.69], [-3.0, -0.42, 10.93], [-1.0, -2.25, 11.76], [-2.99, -8.07, 12.71], [-8.98, -6.26, 13.49], [-8.98, -11.0, 13.7], [-2.99, -4.33, 14.59], [-10.98, -9.64, 14.87], [-1.0, -2.0, 15.59], [-8.98, -7.3, 15.87], [-2.99, -0.63, 16.76], [-2.99, -5.38, 16.97], [-8.98, -3.57, 17.75], [-10.98, -9.39, 18.71], [-8.98, -11.2, 19.49], [-8.98, -6.45, 19.7], [-2.99, -1.49, 20.59], [-2.99, -7.81, 20.87], [-8.98, -3.82, 21.59], [-8.98, -10.15, 21.87], [-2.99, -5.18, 22.76], [-2.99, -0.44, 22.97], [-1.0, -2.25, 23.75], [-3.15, -8.2, 24.66], [-9.22, -6.57, 25.38], [-9.04, -11.02, 25.79], [-3.14, -4.1, 26.45], [-11.04, -9.66, 26.93], [-1.05, -1.61, 28.04], [-9.11, -7.43, 27.87], [-3.24, -0.64, 28.99], [-2.97, -5.53, 28.83], [-9.1, -3.68, 29.91], [-8.71, -10.72, 43.82], [-6.05, -10.72, 43.08], [-3.39, -1.41, 42.26], [-6.06, -10.72, 40.35], [-3.4, -1.41, 39.52], [-8.72, -10.72, 38.68], [-3.41, -1.41, 36.78], [-8.73, -10.71, 35.94], [-6.08, -10.71, 35.14], [-8.75, -10.7, 33.21], [-6.08, -10.68, 32.42], [-3.42, -1.35, 31.64], [-0.73, -1.41, 43.82], [-6.05, -1.42, 43.08], [-7.38, -3.74, 42.26], [-6.06, -1.41, 40.35], [-7.39, -3.74, 39.52], [-0.73, -1.41, 38.68], [-7.4, -3.74, 36.78], [-0.76, -1.4, 35.95], [-6.06, -1.42, 35.23], [-0.78, -1.31, 33.24], [-6.05, -1.38, 32.55], [-7.35, -3.69, 32.1], [-8.71, -6.07, 43.82], [-6.05, -6.07, 43.08], [-7.38, -8.4, 42.26], [-6.06, -6.06, 40.35], [-7.39, -8.39, 39.52], [-8.72, -6.07, 38.68], [-7.4, -8.39, 36.78], [-8.7, -6.07, 35.94], [-6.06, -6.09, 35.03], [-8.77, -6.16, 33.2], [-6.16, -6.14, 32.17], [-7.48, -8.53, 31.41], [-4.72, -3.74, 43.82], [-2.06, -3.74, 43.08], [-3.39, -6.07, 42.26], [-2.07, -3.74, 40.35], [-3.4, -6.07, 39.52], [-4.72, -3.74, 38.68], [-3.41, -6.07, 36.78], [-4.74, -3.76, 35.95], [-2.06, -3.75, 35.09], [-4.66, -3.75, 33.26], [-2.12, -3.71, 32.35], [-3.44, -6.16, 31.69], [-4.72, -8.4, 43.82], [-10.04, -8.4, 43.08], [-11.37, -10.72, 42.26], [-10.05, -8.39, 40.35], [-11.38, -10.72, 39.52], [-4.72, -8.39, 38.68], [-11.39, -10.72, 36.78], [-4.72, -8.41, 35.92], [-10.06, -8.39, 35.1], [-4.8, -8.39, 33.18], [-10.09, -8.44, 32.35], [-11.41, -10.74, 31.55]], "largest_force_eV_per_A": 0.018}, "run_times": ["structure search with the learned potential PET-MAD and D3 (140 atoms): 234 s on 16 vCPUs (AMD EPYC).", "r²SCAN+rVV10 potentials and edges of a bulk crystal in our DFT code (20 atoms): 27 s on 16 vCPUs (AMD EPYC).", "HSE06 band edges of a bulk crystal in our DFT code (20 atoms): 43 s on 16 vCPUs (AMD EPYC).", "r²SCAN+rVV10 relaxation of a slab in our DFT code, 3 runs (60 to 140 atoms): 96 to 447 s each on 16 vCPUs (AMD EPYC).", "r²SCAN+rVV10 single point of a slab in our DFT code (140 atoms): 388 s on 60 vCPUs (Intel Xeon).", "r²SCAN+rVV10 single point of a slab in our DFT code, 2 runs (60 to 80 atoms): 69 to 670 s each on 16 vCPUs (AMD EPYC)."]}